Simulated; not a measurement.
{"reaction": "WO2Cl2 + H2O → WO(OH)2Cl2", "what": "Addition in the gas: the H–OH bond of H2O adds across W=O, with OH going to W.", "about": "One reaction of two uncharged molecules in the gas. The first is a precursor for atomic layer or chemical vapour deposition, a fragment of one or the product of its earlier exchanges, and the other a co-reactant, etchant, by-product or radical that it may meet. Such reactions run where doses overlap, and are only analogues of those on a surface. The reaction was listed by rule, so the same pair may react faster in another way, and its molecules may never have been made. Each is taken as a monomer, though some, such as BH3 and many of Al's, dimerise. Formulas show which atoms are joined, and no multiple bonds.", "method": {"program": "PySCF 2.15.1, in Gaussian basis sets with density fitting. Elements beyond Kr have scalar-relativistic core potentials, and lighter ones no relativity.", "search": "The learned potential OrbMol-v2 searched each molecule's shapes, conformers and spins. It sought the path from random guesses with the bonds half made, and by drawing the free molecules together, and followed each saddle down on both sides. Isomers of one complex are taken to interconvert freely.", "structures": "The lowest few forms of each molecule and the lowest path's saddles were relaxed in ωB97X-D3(BJ), in def2-TZVP with def2-SVP on C and H. So were that path's intermediates, and the reactants' complex and the deepest one where the potential binds them by over 34 kJ/mol, in one whole spin. That functional also gave the harmonic vibrations (by finite differences), the dipoles, the Mayer bond orders and the Hirshfeld charges, whose free atoms are spherical, spin-restricted Hartree–Fock ones.", "energies": "Single points on those structures in def2-TZVPD, with no counterpoise correction. ωB97M-V is the main method, and each molecule has the spin that is lowest in it. Open shells are unrestricted, and so is a singlet saddle, pair's complex or molecule with a partly filled d shell, where ωB97X-D3(BJ) finds that lower. Those states were tested for stability only in that functional, from which the others start. The d⁰ molecules of Cr, Ru and Os were tested too, unless a doubt says otherwise, but are taken as open shells only where all four functionals prefer that by 8 kJ/mol or more, since exact exchange favours it. Other singlet molecules are restricted and untested. r²SCAN has no exact exchange, and usually puts barriers too low. Spin–orbit coupling is left out, but for the levels of free O, OH and halogen atoms, which are from separate first-order PBE0 runs in our DFT code.", "CCSD(T)": "On restricted Hartree–Fock orbitals with a frozen core, in def2-TZVPP, plus MP2's change on going to def2-QZVPP. It isn't extrapolated to a complete basis. Transition metals' outer s and p shells, and the d shells of Ga to Br and In to I, are correlated in these valence bases with no counterpoise correction, which overbinds their saddles and complexes (by up to 26 kJ/mol, or 39%, in a few tests in MP2).", "thermal_terms": "Ideal gases at 1 bar, of rigid rotors with unscaled harmonic vibrations, each in one conformer. The entropy of modes under about 100 cm⁻¹ is damped by Grimme's formula. All the methods share these terms.", "rates": "Transition-state theory from the free reactants over each saddle, with Eckart's tunnelling. That is in series with their meeting, as hard spheres 5 Å across, and with the products' parting, by detailed balance with such a meeting (or for a single product, with its falling apart at kT/h). They're forward rates, in the limit of high pressure, with any complex in a steady state. An error of 10 kJ/mol changes one eightfold at 300 °C. The shared entropies' error can be tenfold too, and isn't in the spread."}, "known_errors": ["Against measurements on small molecules, ωB97M-V missed three of our five marks. Its reaction enthalpies are off by 7 kJ/mol on average (8%) in 27 cases with no transition metal, which passed, and by 20 (24%) in 14 with one, which missed. Its 16 rates of abstraction are off threefold on average, which passed. Its 12 other rates are off twentyfold, and their changes between like cases by 106%, which missed. The worst are its only two of transition metals: Ti(NMe2)4 with NH3 is ten million times too slow, for no known reason, and Fe(CO)4 with H2, which changes spin, 20,000 times too fast. Its 20 activation energies are off by 7 kJ/mol (42%), which missed. In that order CCSD(T), which lacks that Ti case, is off by 6%, 16%, elevenfold, eightfold and 21%. Four more cases have no calculated rate. Nearly all the rates are of silanes and germanes, and none is of Mo, W, Ru, Rh or Ir, nor of an exchange between centres, a silylation, an addition to an oxo or a transfer of O.", "In 47 random cases with a rate, most of them small, a separate search from other random starts gave one over ten times higher in 1 (2%), by 300,000 times, and over ten times lower in 2.", "DFT refines only the potential's lowest saddle for a stage, unless that fails. "], "molecules": {"WO2Cl2": {"spin": "singlet", "charges_e": ["W +0.78"], "dipole_D": 1.84, "symmetry_number": 2}, "H2O": {"spin": "singlet", "reacting_bonds": ["H–O 0.96 Å, order 1.00"], "dipole_D": 2.05, "symmetry_number": 2}, "WO(OH)2Cl2": {"spin": "singlet", "reacting_bonds": ["W–O 1.87 Å, order 1.20", "H–O 0.96 Å, order 0.93"], "charges_e": ["W +0.79"], "dipole_D": 2.54, "symmetry_number": 1}}, "the_parted_bond_in_the_product": "H–O 4.17 Å, order 0.00", "reaction_enthalpy_at_298_K_kJ_mol": {"ωB97M-V": -43.9, "PW6B95-D3(BJ)": -40.4, "PBE0-D3(BJ)": -42.6, "r²SCAN-D4": -49.0, "CCSD(T)": -26.0, "range": "23.0 kJ/mol, 57% of their mean size", "signs": "agree"}, "of_which_zero_point_kJ_mol": 7.0, "reaction_entropy_at_298_K_J_mol_K": -145.6, "ωB97M-V_reaction_free_energy_at_1_bar_kJ_mol": {"100 °C": 10.6, "200 °C": 25.1, "300 °C": 39.4, "400 °C": 53.4}, "paths": [{"whole_spin": "singlet", "tries": 192, "path": "The lowest found. A lower one may exist.", "stages": [{"saddle_between": "the reactants' complex and the product, by descents in DFT", "imaginary_mode_cm-1": "1544i", "enthalpy_over_the_free_reactants_at_298_K_kJ_mol": {"ωB97M-V": 46.4, "PW6B95-D3(BJ)": 47.5, "PBE0-D3(BJ)": 40.4, "r²SCAN-D4": 31.7, "CCSD(T)": 55.7, "range": "24.0 kJ/mol, 54% of their mean size", "signs": "agree"}, "of_which_zero_point_kJ_mol": -0.6, "entropy_at_298_K_J_mol_K": -151.7, "parting": ["H–O 1.24 Å, order 0.42"], "forming": ["W–O 2.11 Å, order 0.65", "H–O 1.21 Å, order 0.47"], "charge_on_the_first_reactants_atoms_e": -0.06, "structure_Å": "W 0.00 0.00 0.00; Cl -0.65 -2.09 0.55; Cl 0.79 -0.60 -2.08; O 1.35 0.30 0.95; O -1.37 0.92 0.71; O -0.37 1.78 -1.07; H -1.28 1.68 -0.23; H -0.42 1.78 -2.04"}], "lowest_complexes_found": [{"what": "the reactants' complex", "enthalpy_over_the_free_reactants_at_298_K_kJ_mol": {"ωB97M-V": -42.4, "PW6B95-D3(BJ)": -37.3, "PBE0-D3(BJ)": -37.3, "r²SCAN-D4": -40.1, "range": "5.1 kJ/mol, 13% of their mean size", "signs": "agree"}, "entropy_at_298_K_J_mol_K": -135.5, "parting": ["H–O 0.97 Å, order 0.96"], "forming": ["W–O 2.39 Å, order 0.25", "H–O 3.57 Å, order 0.00"], "charge_on_the_first_reactants_atoms_e": -0.19}]}], "rates": {"°C": [100, 200, 300, 400], "log10_rate_constant_cm3_per_molecule_and_s": {"ωB97M-V": [-20.1, -18.9, -18.0, -17.3], "PW6B95-D3(BJ)": [-20.2, -19.0, -18.1, -17.4], "PBE0-D3(BJ)": [-19.2, -18.2, -17.4, -16.8], "r²SCAN-D4": [-18.1, -17.2, -16.6, -16.2], "CCSD(T)": [-21.3, -19.9, -18.8, -18.0], "range": [3.2, 2.7, 2.2, 1.8]}, "ωB97M-V_log10_chance_per_collision": [-10.8, -9.6, -8.8, -8.1], "ωB97M-V_limited_at_300_°C_by": "a saddle", "ωB97M-V_tunnelling_factor_at_the_highest_saddle": [6.1, 2.8, 2.0, 1.6]}, "doubts": ["A single product has to lose its energy in collisions, so at a reactor's low pressure the rate can be far lower, or the product may fall apart in another way."], "run_times": ["search over shapes, conformers and spins, with the learned potential OrbMol-v2, 3 runs (3 to 8 atoms): 13 to 49 s each on 4 vCPUs (AMD EPYC, Intel Xeon).", "ωB97X-D3(BJ) relaxations and vibrations, and single points in four functionals, in PySCF, 2 runs (5 to 8 atoms): 180 to 595 s each on 8 vCPUs (AMD EPYC, Intel Xeon).", "ωB97X-D3(BJ) relaxations and vibrations, and single points in four functionals, in PySCF (3 atoms): 18 s on 4 vCPUs (AMD EPYC).", "search for a reaction's path, with the learned potential OrbMol-v2, 2 runs (8 atoms): 80 to 260 s each on 16 vCPUs (AMD EPYC, Intel Xeon).", "ωB97X-D3(BJ) saddle search and vibrations, and single points in four functionals, in PySCF (8 atoms): 1,000 s on 8 vCPUs (AMD EPYC).", "ωB97X-D3(BJ) relaxation of a complex, its vibrations, and single points in four functionals, in PySCF (8 atoms): 465 s on 8 vCPUs (AMD EPYC).", "CCSD(T) in a triple-zeta basis, and MP2 in that and a quadruple-zeta one, in PySCF, 2 runs (8 atoms): 586 to 1,049 s each on 16 vCPUs (AMD EPYC, Intel Xeon).", "CCSD(T) in a triple-zeta basis, and MP2 in that and a quadruple-zeta one, in PySCF (5 atoms): 248 s on 8 vCPUs (AMD EPYC).", "CCSD(T) in a triple-zeta basis, and MP2 in that and a quadruple-zeta one, in PySCF (3 atoms): 5 s on 4 vCPUs (AMD EPYC)."]}